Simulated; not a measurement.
{"formula": "Ca3Ga2Bi4", "space_group": "C2/c", "property": "orbital make-up of the electronic states", "method": {"name": "r²SCAN+rVV10, with Löwdin's projections of the states", "program": "our DFT code", "known_error": "In our tests on 61 crystals, our DFT code and VASP agreed within 0.05 eV on a centre and 1 point on a share nine times in ten, but another choice of orbitals often changes a share by 10 to 60% of itself, and typically moves a centre by 0.1 eV, or by 0.3 for an early metal's d and 0.7 for a metal's p."}, "notes": ["Our DFT code projects the states on free atoms' orbitals, made orthogonal by Löwdin's method, and our own script averages over energy, so counts and shares are approximate.", "A shell's centre is the mean energy of the middle 80% of its filled states, over all its element's atoms, and its marks are the means around their 10% and 90% points. Its count includes its share of the bonds, so a formally empty shell has one too.", "Energies are from the Fermi level, and states are counted down to −17 eV. A shell may have gaps between its marks, so its centre is a mean and needn't be a level. Weight in a distant band can pull a mark far out, and the centre too.", "Densities of states are of both spins, and are converged to about 5%, except beside narrow peaks and in dips. Those at the Fermi level are averaged over about 0.1 eV, so beside a steep edge they take in its tail.", "The rest of the states lies in shells that aren't named, such as most elements' outer s, or in no orbital, as between the atoms. Most metals' empty p shells aren't projected on, so their neighbours' counts and shares take in part of that weight.", "The empty d shell of Ca is projected on for the shares, and not for the counts.", "The d shell of Ca is wide enough to take in part of the neighbours' states, so its weight at the Fermi level can be too high.", "These states are calculated without spin–orbit coupling, which would split Bi 6p."], "caution": "The crystal's structure or ground state is in some doubt; see the notes after the results.", "structure": {"cell": {"a": 14.027, "b": 11.134, "c": 7.179, "beta": 93.39}, "sites": [["Ca", "4e", 0, 0.1049, 0.25], ["Ca", "8f", 0.127, 0.3817, 0.011], ["Ga", "8f", 0.2059, 0.1145, 0.585], ["Bi", "8f", 0.1078, 0.3289, 0.4948], ["Bi", "8f", 0.1446, 0.0982, 0.9354]], "relaxed_in": "r²SCAN+rVV10", "starting_structure": "a guess, made by putting other elements into another crystal's structure, and relaxing or resizing it with learned potentials"}, "values": {"filled_shells": {"Ga 4s": {"electrons_per_atom": 1.2, "centre_eV": -7.05, "lower_mark_eV": -11.9, "upper_mark_eV": -4.7}, "Ga 4p": {"electrons_per_atom": 2.0, "centre_eV": null, "lower_mark_eV": null, "upper_mark_eV": -1.7}, "Bi 6s": {"electrons_per_atom": 1.7, "centre_eV": -11.23, "lower_mark_eV": -12.1, "upper_mark_eV": -7.8}, "Bi 6p": {"electrons_per_atom": 4.1, "centre_eV": -2.5, "lower_mark_eV": -5.3, "upper_mark_eV": -1.1}}, "states_at_the_fermi_level_per_eV_per_atom": 0.03, "mean_states_per_eV_per_atom_in_ranges_from_the_fermi_level": {"−1.5 to 0 eV": 0.3, "−0.3 to 0 eV": 0.032, "0 to 0.3 eV": 0.21, "0 to 1.5 eV": 0.43}, "shares_at_the_fermi_level_percent": {"Bi 6p": 41, "Ga 4s": 21, "Ca 3d": 18, "Ga 4p": 6, "Bi 6s": 3, "the rest": 12}, "states_at_the_fermi_level_per_eV_per_atom_of_its_element": {"Ca 3d": 0.016, "Ga 4s": 0.028, "Ga 4p": 0.008, "Bi 6s": 0.002, "Bi 6p": 0.028}}, "ground_state": {"method": "r²SCAN+rVV10", "program": "our DFT code", "energy_above_hull_meV_per_atom": 68, "magnetic_order": "none"}, "notes_on_the_results": {"notes": ["Part of Ga 4p lies far down, among the s bands, which pull its lower mark down to −11.3 eV, and can pull its centre too, which comes out at −4.49 eV, so neither is given as a value.", "Within 1.5 eV of the Fermi level the density of states, per eV and atom and averaged over about 0.1 eV, is highest (0.79) at the lower end of that range. Within 1.5 eV of the Fermi level it is lowest (0.019) at −0.05 eV.", "The remaining notes are on the crystal's structure and ground state.", "The ground state's bands, in r²SCAN+rVV10, touch or overlap only slightly, and that functional can close a real gap.", "Spin–orbit coupling takes the ground state's density of states at the Fermi level from 0.03 to 0.11 per eV per atom."]}, "run_times": {"this_property": ["Our DFT code, r²SCAN+rVV10 single point with density of states, 2 runs (18 atoms, 4×4×4 k-mesh, 576-point k-mesh for the density of states): 3.0 to 3.5 min each on 16 vCPUs (Intel Xeon).", "Of these, the runs added for the analysis of the shells (methods run: r²SCAN+rVV10) used 56 vCPU-minutes.", "Of these, the runs added for the analysis of the Fermi level (methods run: r²SCAN+rVV10) used 49 vCPU-minutes.", "A calculation may also rest on runs that weren't added for it."]}}